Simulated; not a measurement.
{"material": "P2/c InTaO₄(010) on Pmc2₁ AlGaN₂(010) [wurtzite (10-10)]", "family": "junctions of semiconductors and insulators", "design": {"substrate": "AlGaN2", "film": "InTaO4", "fit": 1}, "method": "One abrupt interface between two stoichiometric slabs in vacuum, at 0 K, with the film strained to the substrate. Indices are on the axes of each space group's standard setting. Each crystal was relaxed beforehand in r²SCAN+rVV10 in VASP. The learned potential PET-MAD ranked its faces and endings, and with D3 chose the arrangement, and but for magnetic metals and some other magnets set the film's thinning and inner displacements and each slab's far face, which DFT holds as they are. r²SCAN+rVV10 in our DFT code (PAW, 480 eV, dipole correction) relaxed up to 6 Å on each side of the interface, and the same atoms of each slab alone, for up to three pairs of endings. The values are those of the pair with the highest work of separation less the cost of its two cuts, which is the potential's less what the bare slabs gain in DFT. Band edges are those of the unstrained bulk crystals in HSE06, plus any spin–orbit shift from r²SCAN in VASP, lined up by the atoms' potentials in each slab's middle, and followed to the interface along any field there.", "check_against_measurements": {"summary": "The valence offsets were compared with published measurements on 103 pairs, whatever face was measured, and the conduction offsets on 40, many of them derived from measured gaps. They were 0.91 and 0.93 eV off (root mean square). Half of the valence offsets were within 0.38 eV, but 19 missed by over 1 eV, and the worst by 3.9 eV. Sorted afterwards, those with a face that is said to be made neutral by a partly filled plane, or with a warning of a field, did no better than predicting no change, and those with a gap of over 6 eV were about 1.2 eV off. The work and the dipole are unchecked. About a fifth of the library was added after this comparison: most of its magnets, ordered alloys and semimetals, every crystal of over 24 atoms, and those with Pr, Nd or a noble gas.", "properties": {"valence offset": {"bar": "missed, with a mean error in a change of 0.92 eV, against a bar of 0.35 and 1.76 for predicting no change", "least_change_taken_as_resolved": "0.95 eV"}, "conduction offset": {"bar": "missed, with a mean error in a change of 0.70 eV, against a bar of 0.35 and 1.42 for predicting no change", "least_change_taken_as_resolved": "0.95 eV"}}}, "warnings": ["Under this face, AlGaN₂'s ordered cell has planes with unlike shares of Ga and Al, where a random alloy's are alike. So its bare levels and the values belong to this ordering and ending, and needn't be the alloy's.", "AlGaN₂ is a small ordered cell, which stands for a crystal whose mixed atoms are usually disordered. Its gap and band edges may differ from a random one's by a few tenths of an eV.", "Nothing tests how far the two crystals would react in time, or whether this interface could be grown. Other faces, endings or oxygen contents can give very different values."], "substrate": {"formula": "AlGaN2", "space_group": "Pmc2_1", "lattice_lengths_A": [3.141, 5.435, 5.088], "face": "(010)", "cells_in_the_ending": 1, "outer_planes_before_relaxing": "GaN, AlN at 0.9 Å, AlN at 2.7 Å", "on_the_relaxed_bare_face": "each element's outermost atom lies at a depth of 0.0 Å for N, 0.2 Å for Ga and 0.8 Å for Al", "hse06_gap_eV": 4.39, "r2scan_rvv10_gap_without_spin_orbit_coupling_eV": 3.55, "spin_orbit_coupling_included": true, "bare_ionisation_energy_eV": 6.84, "bare_electron_affinity_eV": 2.45}, "film": {"formula": "InTaO4", "space_group": "P2/c", "lattice_lengths_A": [4.837, 5.782, 5.162], "face": "(010)", "cells_in_the_ending": 1, "outer_planes_before_relaxing": "O₂, In at 0.3 Å, Ta at 1.2 Å, O₂ at 1.6 Å", "on_the_relaxed_bare_face": "each element's outermost atom lies at a depth of 0.0 Å for O, 0.5 Å for In and 1.2 Å for Ta", "note": "The lattice lengths are the unstrained crystal's, and the bare levels the strained film's.", "hse06_gap_eV": 5.36, "r2scan_rvv10_gap_without_spin_orbit_coupling_eV": 4.31, "spin_orbit_coupling_included": true, "bare_ionisation_energy_eV": 7.86, "bare_electron_affinity_eV": 2.5}, "fit": "2 cells of InTaO₄(010) on 3 of AlGaN₂(010), with [001] along [001], in 47.9 Å² and 192 atoms; the film is strained by −0.7% and −3.3% in the plane and +2.4% along its normal", "values": {"valence_offset_eV": -1.66, "conduction_offset_eV": -0.69, "work_of_separation_J_per_m2": 2.3, "shortest_distance_across_A": 1.92, "interface_dipole_eV": -0.64, "alignment": "staggered (type II), with the lower conduction edge in InTaO₄ and the higher valence edge in AlGaN₂"}, "standard_errors": {}, "definitions": {"valence_offset_eV": "The film's valence edge less the substrate's.", "conduction_offset_eV": "The film's conduction edge less the substrate's.", "work_of_separation_J_per_m2": "The energy to part the interface into two relaxed slabs, with the film still strained.", "shortest_distance_across_A": "The shortest distance between an atom of the substrate and one of the film.", "interface_dipole_eV": "How far joining raises the film's levels against the substrate's, from where a common vacuum level puts them."}, "search": ["the learned potential PET-MAD, with D3's dispersion, relaxed 32 placings, and has a work of separation of 2.25 J/m² for this one", "AlGaN₂ ends, before relaxing and in one cell of its face, in GaN, AlN at 0.9 Å, AlN at 2.7 Å", "InTaO₄ ends, before relaxing and in one cell of its face, in O₂, In at 0.3 Å, Ta at 1.2 Å, O₂ at 1.6 Å", "AlGaN₂'s indices are on its ordered cell's axes, and its (010) is the (10-10) face of its parent wurtzite"], "other_endings": [], "bonding": "shortest distance across 1.92 Å (O–Ga, the film's atom first); contacts within 1.17 times their covalent radii and 0.7 Å of both atoms' shortest: O–Ga 6.3 per nm² at 1.92–2.10 Å, In–N 6.3 per nm² at 2.13–2.41 Å, In–Al 2.1 per nm² at 2.83 Å", "structure": {"cell_A": [[0.0, 5.088, 0.0], [-9.424, 0.0, 0.0], [0.0, 0.0, 57.6]], "symbols": "Ga N Al N N Al N Ga Ga N Al N N Al N Ga Ga N Al N N Al N Ga Ga N Al N N Al N Ga Ga N Al N N Al N Ga Ga N Al N N Al N Ga Ga N Al N N Al N Ga Ga N Al N N Al N Ga Ga N Al N N Al N Ga Ga N Al N N Al N Ga Ga N Al N N Al N Ga Ga N Al N N Al N Ga O O In Ta O O O O Ta In O O O O In Ta O O O O Ta In O O O O In Ta O O O O Ta In O O O O In Ta O O O O Ta In O O O O In Ta O O O O Ta In O O O O In Ta O O O O Ta In O O O O In Ta O O O O Ta In O O O O In Ta O O O O Ta In O O", "substrate_atoms": 96, "positions_from_the_learned_potential_A": [[-6.28, 0.17, 7.13], [-6.28, 1.96, 6.91], [-4.71, 2.53, 7.68], [-4.71, 4.42, 7.78], [-4.71, 1.89, 9.52], [-4.71, 0.01, 9.6], [-6.28, 4.5, 10.43], [-6.28, 2.53, 10.44], [-6.28, 0.0, 12.28], [-6.28, 1.96, 12.31], [-4.71, 2.54, 13.19], [-4.71, 4.43, 13.22], [-4.71, 1.89, 14.95], [-4.71, 0.0, 14.99], [-6.28, 4.51, 15.86], [-6.28, 2.55, 15.89], [-6.28, 0.0, 17.72], [-6.28, 1.96, 17.75], [-4.71, 2.54, 18.62], [-4.71, 4.43, 18.66], [-4.71, 1.89, 20.39], [-4.71, 0.0, 20.42], [-6.28, 4.51, 21.3], [-6.28, 2.55, 21.32], [-6.31, 0.02, 23.14], [-6.3, 1.97, 23.16], [-4.71, 2.56, 23.98], [-4.71, 4.44, 23.99], [-4.72, 1.9, 25.72], [-4.7, 0.02, 25.72], [-6.2, 4.61, 26.68], [-6.25, 2.68, 26.59], [-3.14, 0.17, 7.13], [-3.14, 1.96, 6.91], [-1.57, 2.53, 7.68], [-1.57, 4.42, 7.78], [-1.57, 1.89, 9.52], [-1.57, 0.01, 9.6], [-3.14, 4.5, 10.43], [-3.14, 2.53, 10.44], [-3.14, 0.0, 12.28], [-3.14, 1.96, 12.31], [-1.57, 2.54, 13.19], [-1.57, 4.43, 13.22], [-1.57, 1.89, 14.95], [-1.57, 0.0, 14.99], [-3.14, 4.51, 15.86], [-3.14, 2.55, 15.89], [-3.14, 0.0, 17.72], [-3.14, 1.96, 17.75], [-1.57, 2.54, 18.62], [-1.57, 4.43, 18.66], [-1.57, 1.89, 20.39], [-1.57, 0.0, 20.42], [-3.14, 4.51, 21.3], [-3.14, 2.55, 21.32], [-3.11, 5.08, 23.14], [-3.12, 1.95, 23.17], [-1.56, 2.52, 24.09], [-1.58, 4.42, 24.13], [-1.56, 1.83, 25.89], [-1.62, 5.02, 25.95], [-3.26, 4.42, 26.72], [-3.18, 2.51, 26.68], [-0.0, 0.17, 7.13], [-9.42, 1.96, 6.91], [-7.85, 2.53, 7.68], [-7.85, 4.42, 7.78], [-7.85, 1.89, 9.52], [-7.85, 0.01, 9.6], [-0.0, 4.5, 10.43], [-0.0, 2.53, 10.44], [0.0, 0.0, 12.28], [0.0, 1.96, 12.31], [-7.85, 2.54, 13.19], [-7.85, 4.43, 13.22], [-7.85, 1.89, 14.95], [-7.85, 0.0, 14.99], [0.0, 4.51, 15.86], [0.0, 2.55, 15.89], [0.0, 0.0, 17.72], [0.0, 1.96, 17.75], [-7.85, 2.54, 18.62], [-7.85, 4.43, 18.66], [-7.85, 1.89, 20.39], [-7.85, 0.0, 20.42], [0.0, 4.51, 21.3], [0.0, 2.55, 21.32], [-0.01, 5.08, 23.18], [-0.0, 1.96, 23.19], [-7.86, 2.57, 24.05], [-7.85, 4.46, 24.12], [-7.85, 1.94, 25.82], [-7.82, 0.06, 25.93], [-9.4, 4.47, 26.74], [-0.0, 2.52, 26.83], [-1.42, 0.62, 50.69], [-3.67, 3.77, 50.69], [-0.18, 2.19, 50.2], [-2.54, 4.74, 49.52], [-1.48, 3.18, 48.99], [-3.59, 1.21, 48.98], [-3.57, 3.79, 47.86], [-1.5, 0.6, 47.86], [-2.54, 2.2, 47.39], [-0.18, 4.74, 46.53], [-3.75, 1.42, 46.18], [-1.32, 2.97, 46.18], [-1.32, 0.42, 44.78], [-3.75, 3.97, 44.78], [-0.18, 2.2, 44.46], [-2.54, 4.74, 43.55], [-1.5, 3.13, 43.12], [-3.58, 1.27, 43.12], [-3.58, 3.81, 41.95], [-1.5, 0.58, 41.95], [-2.54, 2.2, 41.51], [-0.18, 4.74, 40.6], [-3.75, 1.43, 40.29], [-1.32, 2.96, 40.28], [-1.32, 0.42, 38.86], [-3.75, 3.97, 38.86], [-0.18, 2.2, 38.55], [-2.54, 4.74, 37.63], [-1.5, 3.13, 37.2], [-3.58, 1.27, 37.2], [-3.58, 3.81, 36.04], [-1.5, 0.58, 36.03], [-2.54, 2.2, 35.6], [-0.18, 4.74, 34.69], [-3.75, 1.43, 34.37], [-1.32, 2.96, 34.37], [-1.33, 0.44, 32.96], [-3.77, 3.98, 32.95], [-0.17, 2.19, 32.66], [-2.56, 4.77, 31.73], [-1.51, 3.16, 31.36], [-3.59, 1.31, 31.3], [-3.59, 3.9, 30.08], [-1.5, 0.6, 30.15], [-2.53, 2.26, 29.77], [-0.16, 4.8, 28.84], [-3.61, 1.59, 28.38], [-1.29, 2.95, 28.58], [-6.13, 0.62, 50.69], [-8.38, 3.77, 50.69], [-4.89, 2.19, 50.2], [-7.25, 4.74, 49.52], [-6.2, 3.18, 48.99], [-8.3, 1.21, 48.98], [-8.29, 3.79, 47.86], [-6.21, 0.6, 47.86], [-7.25, 2.2, 47.39], [-4.89, 4.74, 46.53], [-8.46, 1.42, 46.18], [-6.04, 2.97, 46.18], [-6.03, 0.42, 44.78], [-8.46, 3.97, 44.78], [-4.89, 2.2, 44.46], [-7.25, 4.74, 43.55], [-6.21, 3.13, 43.12], [-8.29, 1.27, 43.12], [-8.29, 3.81, 41.95], [-6.21, 0.58, 41.95], [-7.25, 2.2, 41.51], [-4.89, 4.74, 40.6], [-8.46, 1.43, 40.29], [-6.04, 2.96, 40.28], [-6.03, 0.42, 38.86], [-8.46, 3.97, 38.86], [-4.89, 2.2, 38.55], [-7.25, 4.74, 37.63], [-6.21, 3.13, 37.2], [-8.29, 1.27, 37.2], [-8.29, 3.81, 36.04], [-6.21, 0.58, 36.03], [-7.25, 2.2, 35.6], [-4.89, 4.74, 34.69], [-8.46, 1.43, 34.37], [-6.04, 2.96, 34.37], [-6.03, 0.41, 32.93], [-8.45, 3.96, 32.94], [-4.89, 2.2, 32.68], [-7.22, 4.71, 31.7], [-6.22, 3.07, 31.31], [-8.29, 1.23, 31.3], [-8.26, 3.82, 30.1], [-6.21, 0.48, 30.03], [-7.24, 2.14, 29.74], [-4.83, 4.78, 28.53], [-8.53, 1.6, 28.46], [-5.98, 2.73, 28.49]], "relaxed_positions_A": [[-6.28, 0.17, 7.13], [-6.28, 1.96, 6.91], [-4.71, 2.53, 7.68], [-4.71, 4.42, 7.78], [-4.71, 1.89, 9.52], [-4.71, 0.01, 9.6], [-6.28, 4.5, 10.43], [-6.28, 2.53, 10.44], [-6.28, 0.0, 12.28], [-6.28, 1.96, 12.31], [-4.71, 2.54, 13.19], [-4.71, 4.43, 13.22], [-4.71, 1.89, 14.95], [-4.71, 0.0, 14.99], [-6.28, 4.51, 15.86], [-6.28, 2.55, 15.89], [-6.28, 0.0, 17.72], [-6.28, 1.96, 17.75], [-4.71, 2.54, 18.62], [-4.71, 4.43, 18.66], [-4.71, 1.89, 20.39], [-4.71, 0.0, 20.42], [-6.28, 4.51, 21.3], [-6.28, 2.55, 21.32], [-6.31, 0.01, 23.14], [-6.3, 1.97, 23.17], [-4.71, 2.55, 23.99], [-4.71, 4.43, 23.99], [-4.73, 1.89, 25.73], [-4.7, 0.01, 25.73], [-6.2, 4.61, 26.69], [-6.26, 2.68, 26.6], [-3.14, 0.17, 7.13], [-3.14, 1.96, 6.91], [-1.57, 2.53, 7.68], [-1.57, 4.42, 7.78], [-1.57, 1.89, 9.52], [-1.57, 0.01, 9.6], [-3.14, 4.5, 10.43], [-3.14, 2.53, 10.44], [-3.14, 0.0, 12.28], [-3.14, 1.96, 12.31], [-1.57, 2.54, 13.19], [-1.57, 4.43, 13.22], [-1.57, 1.89, 14.95], [-1.57, 0.0, 14.99], [-3.14, 4.51, 15.86], [-3.14, 2.55, 15.89], [-3.14, 0.0, 17.72], [-3.14, 1.96, 17.75], [-1.57, 2.54, 18.62], [-1.57, 4.43, 18.66], [-1.57, 1.89, 20.39], [-1.57, 0.0, 20.42], [-3.14, 4.51, 21.3], [-3.14, 2.55, 21.32], [-3.12, 5.08, 23.14], [-3.12, 1.95, 23.18], [-1.56, 2.52, 24.09], [-1.58, 4.42, 24.14], [-1.57, 1.83, 25.89], [-1.63, 5.02, 25.95], [-3.26, 4.41, 26.74], [-3.19, 2.51, 26.68], [-0.0, 0.17, 7.13], [-9.42, 1.96, 6.91], [-7.85, 2.53, 7.68], [-7.85, 4.42, 7.78], [-7.85, 1.89, 9.52], [-7.85, 0.01, 9.6], [-0.0, 4.5, 10.43], [-0.0, 2.53, 10.44], [0.0, 0.0, 12.28], [0.0, 1.96, 12.31], [-7.85, 2.54, 13.19], [-7.85, 4.43, 13.22], [-7.85, 1.89, 14.95], [-7.85, 0.0, 14.99], [0.0, 4.51, 15.86], [0.0, 2.55, 15.89], [0.0, 0.0, 17.72], [0.0, 1.96, 17.75], [-7.85, 2.54, 18.62], [-7.85, 4.43, 18.66], [-7.85, 1.89, 20.39], [-7.85, 0.0, 20.42], [0.0, 4.51, 21.3], [0.0, 2.55, 21.32], [-0.01, 5.08, 23.18], [-0.01, 1.96, 23.19], [-7.87, 2.57, 24.06], [-7.85, 4.46, 24.13], [-7.86, 1.94, 25.83], [-7.82, 0.05, 25.93], [-9.41, 4.47, 26.75], [-0.01, 2.52, 26.83], [-1.4, 0.62, 50.72], [-3.65, 3.77, 50.72], [-0.17, 2.19, 50.23], [-2.53, 4.74, 49.56], [-1.47, 3.18, 49.02], [-3.58, 1.21, 49.01], [-3.56, 3.8, 47.89], [-1.49, 0.6, 47.89], [-2.52, 2.2, 47.42], [-0.17, 4.74, 46.56], [-3.73, 1.42, 46.21], [-1.31, 2.97, 46.21], [-1.31, 0.42, 44.81], [-3.74, 3.97, 44.81], [-0.17, 2.2, 44.49], [-2.52, 4.74, 43.58], [-1.49, 3.13, 43.15], [-3.56, 1.27, 43.15], [-3.56, 3.81, 41.98], [-1.48, 0.58, 41.98], [-2.52, 2.2, 41.54], [-0.17, 4.74, 40.63], [-3.74, 1.43, 40.32], [-1.31, 2.96, 40.32], [-1.31, 0.42, 38.89], [-3.74, 3.97, 38.9], [-0.17, 2.2, 38.58], [-2.52, 4.74, 37.67], [-1.49, 3.13, 37.23], [-3.56, 1.27, 37.23], [-3.56, 3.81, 36.07], [-1.48, 0.58, 36.06], [-2.52, 2.2, 35.63], [-0.17, 4.74, 34.72], [-3.74, 1.43, 34.4], [-1.31, 2.96, 34.4], [-1.33, 0.44, 32.99], [-3.75, 3.98, 32.98], [-0.16, 2.19, 32.67], [-2.55, 4.77, 31.75], [-1.49, 3.16, 31.37], [-3.58, 1.3, 31.32], [-3.58, 3.9, 30.1], [-1.48, 0.6, 30.17], [-2.52, 2.26, 29.78], [-0.15, 4.8, 28.85], [-3.6, 1.59, 28.39], [-1.27, 2.94, 28.59], [-6.12, 0.62, 50.72], [-8.36, 3.77, 50.72], [-4.88, 2.19, 50.23], [-7.24, 4.74, 49.56], [-6.18, 3.18, 49.02], [-8.29, 1.21, 49.01], [-8.27, 3.8, 47.89], [-6.2, 0.6, 47.89], [-7.24, 2.2, 47.42], [-4.88, 4.74, 46.56], [-8.44, 1.42, 46.21], [-6.02, 2.97, 46.21], [-6.02, 0.42, 44.81], [-8.45, 3.97, 44.81], [-4.88, 2.2, 44.49], [-7.24, 4.74, 43.58], [-6.2, 3.13, 43.15], [-8.27, 1.27, 43.15], [-8.28, 3.81, 41.98], [-6.2, 0.58, 41.98], [-7.24, 2.2, 41.54], [-4.88, 4.74, 40.63], [-8.45, 1.43, 40.32], [-6.02, 2.96, 40.32], [-6.02, 0.42, 38.89], [-8.45, 3.97, 38.9], [-4.88, 2.2, 38.58], [-7.24, 4.74, 37.67], [-6.2, 3.13, 37.23], [-8.27, 1.27, 37.23], [-8.28, 3.81, 36.07], [-6.2, 0.58, 36.06], [-7.24, 2.2, 35.63], [-4.88, 4.74, 34.72], [-8.45, 1.43, 34.4], [-6.02, 2.96, 34.4], [-6.02, 0.41, 32.96], [-8.44, 3.96, 32.97], [-4.88, 2.2, 32.69], [-7.21, 4.71, 31.73], [-6.2, 3.07, 31.33], [-8.27, 1.22, 31.32], [-8.25, 3.81, 30.13], [-6.19, 0.48, 30.07], [-7.23, 2.14, 29.76], [-4.82, 4.77, 28.54], [-8.51, 1.59, 28.48], [-5.97, 2.73, 28.5]], "largest_force_eV_per_A": 0.052}, "run_times": ["structure search with the learned potential PET-MAD and D3 (192 atoms): 300 s on 16 vCPUs (Intel Xeon).", "r²SCAN+rVV10 potentials and edges of a bulk crystal in our DFT code, 2 runs (8 to 12 atoms): 5 s each on 16 vCPUs (AMD EPYC).", "HSE06 band edges of a bulk crystal in our DFT code, 2 runs (8 to 12 atoms): 7 to 8 s each on 16 vCPUs (AMD EPYC).", "r²SCAN+rVV10 relaxation of a slab in our DFT code, 3 runs (96 to 192 atoms): 53 to 343 s each on 16 vCPUs (AMD EPYC, Intel Xeon).", "r²SCAN+rVV10 single point of a slab in our DFT code, 3 runs (96 to 192 atoms): 20 to 167 s each on 16 vCPUs (AMD EPYC, Intel Xeon)."]}